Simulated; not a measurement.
{"formula": "Sr8Ni", "space_group": "Fm-3m", "property": "a calculation that gave no result", "of": {"calculation": "magnetocrystalline anisotropy", "settings": {"functional": "r2SCAN", "self-consistent": false}}, "method": {"name": "magnetocrystalline anisotropy, for the crystal as relaxed in r²SCAN", "program": "dft"}, "notes": ["The remaining notes are on the crystal's structure and ground state.", "r²SCAN can give a metal moments that are too large, or that the real one lacks, and can choose the wrong order."], "caution": "The crystal's structure or ground state is in some doubt; see the notes after the results.", "structure": {"cell": {"a": 12.17}, "sites": [["Sr", "8c", 0.25, 0.25, 0.25], ["Sr", "24e", 0.2431, 0, 0], ["Ni", "4a", 0, 0, 0]], "relaxed_in": "r²SCAN", "starting_structure": "a guess, made by putting other elements into another crystal's structure, and relaxing or resizing it with learned potentials"}, "ground_state": {"method": "r²SCAN", "program": "dft", "energy_above_hull_meV_per_atom": 12, "magnetic_order": "ferromagnetic", "kind_of_order_is_decided_in_this_method": false}, "notes_on_the_results": {"notes": ["No orbital moments are given, since the spins' response to spin–orbit coupling could not be solved. By its cubic symmetry the crystal has no anisotropy of second order.", "The remaining notes are on the crystal's structure and ground state.", "The magnetic order is undecided, since a rougher run with opposed spins, which are slight within the atomic spheres, ended near or below parallel spins and wasn't followed up."]}, "run_times": {"this_calculation": ["r²SCAN single point with force-theorem magnetic anisotropy, stopped by an error, 2 runs (9 atoms, 5×5×5 k-mesh, spin-polarised): 56 s to 1.8 min each on 16 vCPUs (AMD EPYC)."]}}